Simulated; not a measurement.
{"series": "Wet etching by H₃O⁺ (hydrolysis), with 6 further water molecules: Ga(OH)₂(H₂O) bound to an element of group V", "what_changes": "the group that leaves", "about": "These values are gathered from the members' own records, and the series may have further members that aren't given here. A pair of members is compared in the methods that have both. The methods disagree on it if two put it in opposite orders, each by more than any stated margin, and it's otherwise too close to tell if one is within that margin. Signs are counted likewise. A percentage is null where the mean size is within the margin. Agreement between methods doesn't show that they're right.", "quantities": [{"quantity": "the free-energy barrier at 25 °C, in kJ/mol, as the largest rise from the separate reactants, their complex or an intermediate", "methods_and_checks": ["Each cluster is a free molecule, whose name gives the bond that breaks after a dash, or as atoms 1 and 2 of its SMILES, and one step's rate isn't a film's etch rate. The functionals' values are def2-TZVPD single points by PySCF 2.15.1, in SMD water unless another continuum is named, on B3LYP-D4's structures, which a learned potential proposed, and with B3LYP-D4's vibrations. Any CCSD(T) is Psi4 1.11's DLPNO, with MP2's correction to the basis limit and ωB97M-V's solvation. The separate reactants are the cluster alone, and the etchant with its waters, each at 1 mol/L but for water, which is pure. Every method's barrier is along the path whose top is the lowest found by ωB97M-V, though it may start from a minimum beside that path, and every method's highest free energy is on that same path, which needn't be the lowest by the other methods. These calculations missed their check against measurements. ωB97M-V's barriers are 13 kJ/mol (17%) off on average for molecules in water, and order 49 of 53 clearly different pairs rightly, but its differences are about as far off as the measured ones are large. Against films' etch rates it's 27 kJ/mol (30%) off for Si, Ge and their compounds, and 44 (54%) too low for metals' oxides. It orders only 24 of 35 clear pairs of films rightly, and wrongly makes nitride faster than silica in dilute HF, and Ge slower than Si in H₂O₂.", "A metal starts with at most four neighbours here, fewer than it has in many solids, and so may react far more easily than its film. Its levels include its uptake of water, which is taken to be fast, so they aren't like for like with a nonmetal's. It can take up only the case's own few waters, which it shares with any second metal, so it may still have too few.", "Water's own path also runs in such a bath, so a barrier above water's doesn't mean that this etchant slows the step."], "members": [{"member": "Ga(OH)₂(H₂O)–PH₂", "note": "Hydrolysis.", "ωB97M-V": 71.8, "PBE0-D3(BJ)": 59.8, "r²SCAN-D4": 52.8, "LC-ωPBE-D3(BJ)": 58.0, "ωB97M-V in C-PCM": 74.1}, {"member": "Ga(OH)₂(H₂O)–AsH₂", "note": "Hydrolysis.", "ωB97M-V": 81.1, "PBE0-D3(BJ)": 70.4, "r²SCAN-D4": 65.3, "LC-ωPBE-D3(BJ)": 67.3, "ωB97M-V in C-PCM": 100.3}], "agreement": {"margin": 4.0, "all methods": {"on_each_member's_sign": {"agree": 2, "disagree": 0}, "on_each_pair's_order": {"agree": 1, "disagree": 0}}, "PBE0-D3(BJ) against ωB97M-V": {"on_each_member's_sign": {"agree": 2, "disagree": 0}, "on_each_pair's_order": {"agree": 1, "disagree": 0}, "mean_difference": -11.3, "mean_absolute_difference_as_percent_of_the_mean_size": 14.8, "mean_absolute_difference_in_changes_between_members_as_percent_of_their_mean_size": 14.0}, "r²SCAN-D4 against ωB97M-V": {"on_each_member's_sign": {"agree": 2, "disagree": 0}, "on_each_pair's_order": {"agree": 1, "disagree": 0}, "mean_difference": -17.4, "mean_absolute_difference_as_percent_of_the_mean_size": 22.8, "mean_absolute_difference_in_changes_between_members_as_percent_of_their_mean_size": 34.4}, "LC-ωPBE-D3(BJ) against ωB97M-V": {"on_each_member's_sign": {"agree": 2, "disagree": 0}, "on_each_pair's_order": {"agree": 1, "disagree": 0}, "mean_difference": -13.8, "mean_absolute_difference_as_percent_of_the_mean_size": 18.1, "mean_absolute_difference_in_changes_between_members_as_percent_of_their_mean_size": 0.0}, "ωB97M-V in C-PCM against ωB97M-V": {"on_each_member's_sign": {"agree": 2, "disagree": 0}, "on_each_pair's_order": {"agree": 1, "disagree": 0}, "mean_difference": 10.8, "mean_absolute_difference_as_percent_of_the_mean_size": 14.1, "mean_absolute_difference_in_changes_between_members_as_percent_of_their_mean_size": 181.7}}}, {"quantity": "the path's highest free energy above the separate reactants at 25 °C, in kJ/mol", "methods_and_checks": ["Each cluster is a free molecule, whose name gives the bond that breaks after a dash, or as atoms 1 and 2 of its SMILES, and one step's rate isn't a film's etch rate. The functionals' values are def2-TZVPD single points by PySCF 2.15.1, in SMD water unless another continuum is named, on B3LYP-D4's structures, which a learned potential proposed, and with B3LYP-D4's vibrations. Any CCSD(T) is Psi4 1.11's DLPNO, with MP2's correction to the basis limit and ωB97M-V's solvation. The separate reactants are the cluster alone, and the etchant with its waters, each at 1 mol/L but for water, which is pure. Every method's barrier is along the path whose top is the lowest found by ωB97M-V, though it may start from a minimum beside that path, and every method's highest free energy is on that same path, which needn't be the lowest by the other methods. These calculations missed their check against measurements. ωB97M-V's barriers are 13 kJ/mol (17%) off on average for molecules in water, and order 49 of 53 clearly different pairs rightly, but its differences are about as far off as the measured ones are large. Against films' etch rates it's 27 kJ/mol (30%) off for Si, Ge and their compounds, and 44 (54%) too low for metals' oxides. It orders only 24 of 35 clear pairs of films rightly, and wrongly makes nitride faster than silica in dilute HF, and Ge slower than Si in H₂O₂.", "A metal starts with at most four neighbours here, fewer than it has in many solids, and so may react far more easily than its film. Its levels include its uptake of water, which is taken to be fast, so they aren't like for like with a nonmetal's. It can take up only the case's own few waters, which it shares with any second metal, so it may still have too few.", "Water's own path also runs in such a bath, so a barrier above water's doesn't mean that this etchant slows the step."], "members": [{"member": "Ga(OH)₂(H₂O)–PH₂", "ωB97M-V": 45.1, "PBE0-D3(BJ)": 23.3, "r²SCAN-D4": 17.8, "LC-ωPBE-D3(BJ)": 33.0, "ωB97M-V in C-PCM": 34.7}, {"member": "Ga(OH)₂(H₂O)–AsH₂", "ωB97M-V": 57.2, "PBE0-D3(BJ)": 37.3, "r²SCAN-D4": 32.9, "LC-ωPBE-D3(BJ)": 46.5, "ωB97M-V in C-PCM": 62.4}], "agreement": {"margin": 4.0, "all methods": {"on_each_member's_sign": {"agree": 2, "disagree": 0}, "on_each_pair's_order": {"agree": 1, "disagree": 0}}, "PBE0-D3(BJ) against ωB97M-V": {"on_each_member's_sign": {"agree": 2, "disagree": 0}, "on_each_pair's_order": {"agree": 1, "disagree": 0}, "mean_difference": -20.9, "mean_absolute_difference_as_percent_of_the_mean_size": 40.8, "mean_absolute_difference_in_changes_between_members_as_percent_of_their_mean_size": 15.7}, "r²SCAN-D4 against ωB97M-V": {"on_each_member's_sign": {"agree": 2, "disagree": 0}, "on_each_pair's_order": {"agree": 1, "disagree": 0}, "mean_difference": -25.8, "mean_absolute_difference_as_percent_of_the_mean_size": 50.4, "mean_absolute_difference_in_changes_between_members_as_percent_of_their_mean_size": 24.8}, "LC-ωPBE-D3(BJ) against ωB97M-V": {"on_each_member's_sign": {"agree": 2, "disagree": 0}, "on_each_pair's_order": {"agree": 1, "disagree": 0}, "mean_difference": -11.4, "mean_absolute_difference_as_percent_of_the_mean_size": 22.3, "mean_absolute_difference_in_changes_between_members_as_percent_of_their_mean_size": 11.6}, "ωB97M-V in C-PCM against ωB97M-V": {"on_each_member's_sign": {"agree": 2, "disagree": 0}, "on_each_pair's_order": {"agree": 1, "disagree": 0}, "mean_difference": -2.6, "mean_absolute_difference_as_percent_of_the_mean_size": 15.2, "mean_absolute_difference_in_changes_between_members_as_percent_of_their_mean_size": 128.9}}}]}